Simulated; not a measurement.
{"reaction": "RuOF4 + SiH2Cl2 → RuO(SiHCl2)F3 + HF", "what": "Silylation in the gas: the SiHCl2 of SiH2Cl2 takes the place of F on Ru, and that leaves with its H.", "about": "One reaction of two uncharged molecules in the gas. The first is a precursor for atomic layer or chemical vapour deposition, a fragment of one or the product of its earlier exchanges, and the other a co-reactant, etchant, by-product or radical that it may meet. Such reactions run where doses overlap, and are only analogues of those on a surface. The reaction was listed by rule, so the same pair may react faster in another way, and its molecules may never have been made. Each is taken as a monomer, though some, such as BH3 and many of Al's, dimerise. Formulas show which atoms are joined, and no multiple bonds.", "method": {"program": "PySCF 2.15.1, in Gaussian basis sets with density fitting. Elements beyond Kr have scalar-relativistic core potentials, and lighter ones no relativity.", "search": "The learned potential OrbMol-v2 searched each molecule's shapes, conformers and spins. It sought the path from random guesses with the bonds half made, and by drawing the free molecules together, and followed each saddle down on both sides. Isomers of one complex are taken to interconvert freely.", "structures": "The lowest few forms of each molecule and the lowest path's saddles were relaxed in ωB97X-D3(BJ), in def2-TZVP with def2-SVP on C and H. So were that path's intermediates, and the reactants' complex and the deepest one where the potential binds them by over 34 kJ/mol, in one whole spin. That functional also gave the harmonic vibrations (by finite differences), the dipoles, the Mayer bond orders and the Hirshfeld charges, whose free atoms are spherical, spin-restricted Hartree–Fock ones.", "energies": "Single points on those structures in def2-TZVPD, with no counterpoise correction. ωB97M-V is the main method, and each molecule has the spin that is lowest in it. Open shells are unrestricted, and so is a singlet saddle, pair's complex or molecule with a partly filled d shell, where ωB97X-D3(BJ) finds that lower. Those states were tested for stability only in that functional, from which the others start. The d⁰ molecules of Cr, Ru and Os were tested too, unless a doubt says otherwise, but are taken as open shells only where all four functionals prefer that by 8 kJ/mol or more, since exact exchange favours it. Other singlet molecules are restricted and untested. r²SCAN has no exact exchange, and usually puts barriers too low. Spin–orbit coupling is left out, but for the levels of free O, OH and halogen atoms, which are from separate first-order PBE0 runs in our DFT code.", "CCSD(T)": "On restricted Hartree–Fock orbitals with a frozen core, in def2-TZVPP, plus MP2's change on going to def2-QZVPP. It isn't extrapolated to a complete basis. Transition metals' outer s and p shells, and the d shells of Ga to Br and In to I, are correlated in these valence bases with no counterpoise correction, which overbinds their saddles and complexes (by up to 26 kJ/mol, or 39%, in a few tests in MP2).", "thermal_terms": "Ideal gases at 1 bar, of rigid rotors with unscaled harmonic vibrations, each in one conformer. The entropy of modes under about 100 cm⁻¹ is damped by Grimme's formula. All the methods share these terms.", "rates": "Transition-state theory from the free reactants over each saddle, with Eckart's tunnelling. That is in series with their meeting, as hard spheres 5 Å across, and with the products' parting, by detailed balance with such a meeting (or for a single product, with its falling apart at kT/h). They're forward rates, in the limit of high pressure, with any complex in a steady state. An error of 10 kJ/mol changes one eightfold at 300 °C. The shared entropies' error can be tenfold too, and isn't in the spread."}, "known_errors": ["Against measurements on small molecules, ωB97M-V missed three of our five marks. Its reaction enthalpies are off by 7 kJ/mol on average (8%) in 27 cases with no transition metal, which passed, and by 20 (24%) in 14 with one, which missed. Its 16 rates of abstraction are off threefold on average, which passed. Its 12 other rates are off twentyfold, and their changes between like cases by 106%, which missed. The worst are its only two of transition metals: Ti(NMe2)4 with NH3 is ten million times too slow, for no known reason, and Fe(CO)4 with H2, which changes spin, 20,000 times too fast. Its 20 activation energies are off by 7 kJ/mol (42%), which missed. In that order CCSD(T), which lacks that Ti case, is off by 6%, 16%, elevenfold, eightfold and 21%. Four more cases have no calculated rate. Nearly all the rates are of silanes and germanes, and none is of Mo, W, Ru, Rh or Ir, nor of an exchange between centres, a silylation, an addition to an oxo or a transfer of O.", "In 47 random cases with a rate, most of them small, a separate search from other random starts gave one over ten times higher in 1 (2%), by 300,000 times, and over ten times lower in 2.", "DFT refines only the potential's lowest saddle for a stage, unless that fails. "], "molecules": {"RuOF4": {"spin": "singlet", "other_spins_over_it_kJ_mol": {"triplet": {"ωB97M-V": 39.7, "PW6B95-D3(BJ)": 29.9, "PBE0-D3(BJ)": 22.1, "r²SCAN-D4": 12.0}}, "reacting_bonds": ["Ru–F 1.83 Å, order 0.83"], "charges_e": ["Ru +1.00"], "dipole_D": 2.36, "symmetry_number": 4}, "SiH2Cl2": {"spin": "singlet", "reacting_bonds": ["H–Si 1.47 Å, order 0.94"], "dipole_D": 1.23, "symmetry_number": 2}, "RuO(SiHCl2)F3": {"spin": "singlet", "reacting_bonds": ["Ru–Si 2.41 Å, order 0.79"], "charges_e": ["Ru +0.75"], "dipole_D": 3.64, "symmetry_number": 1}, "HF": {"spin": "singlet", "reacting_bonds": ["H–F 0.93 Å, order 0.97"], "dipole_D": 1.9, "symmetry_number": 1}}, "reaction_enthalpy_at_298_K_kJ_mol": {"ωB97M-V": -107.7, "PW6B95-D3(BJ)": -104.0, "PBE0-D3(BJ)": -102.0, "r²SCAN-D4": -70.5, "CCSD(T)": -109.0, "range": "38.5 kJ/mol, 39% of their mean size", "signs": "agree"}, "of_which_zero_point_kJ_mol": -2.7, "reaction_entropy_at_298_K_J_mol_K": -2.6, "ωB97M-V_reaction_free_energy_at_1_bar_kJ_mol": {"100 °C": -106.0, "200 °C": -104.9, "300 °C": -103.9, "400 °C": -102.9}, "paths": [{"whole_spin": "singlet", "tries": 192, "path": "The lowest found. A lower one may exist.", "stages": [{"saddle_between": "the reactants' complex and the products' complex, by descents in DFT", "imaginary_mode_cm-1": "1211i", "enthalpy_over_the_free_reactants_at_298_K_kJ_mol": {"ωB97M-V": 132.6, "PW6B95-D3(BJ)": 124.1, "PBE0-D3(BJ)": 117.7, "r²SCAN-D4": 106.9, "CCSD(T)": 120.0, "range": "25.7 kJ/mol, 21% of their mean size", "signs": "agree"}, "of_which_zero_point_kJ_mol": -5.2, "entropy_at_298_K_J_mol_K": -164.0, "parting": ["Ru–F 2.02 Å, order 0.54", "H–Si 1.72 Å, order 0.37"], "forming": ["Ru–Si 2.77 Å, order 0.45", "H–F 1.37 Å, order 0.22"], "other_bonds_between_the_two": ["Ru–H 1.71 Å, order 0.33"], "charge_on_the_first_reactants_atoms_e": -0.27, "structure_Å": "Ru 0.00 0.00 0.00; F -0.26 -0.89 -1.57; F -1.75 0.61 -0.23; F -0.94 -1.55 0.89; F 1.49 -1.10 0.21; O 0.75 1.42 0.02; Cl 2.01 0.95 2.93; Si 0.03 0.77 2.66; H -0.58 -0.11 3.68; H -0.46 -0.47 1.58; Cl -0.94 2.51 2.51"}]}], "rates": {"°C": [100, 200, 300, 400], "log10_rate_constant_cm3_per_molecule_and_s": {"ωB97M-V": [-33.1, -29.3, -26.7, -24.8], "PW6B95-D3(BJ)": [-31.9, -28.3, -25.9, -24.2], "PBE0-D3(BJ)": [-31.0, -27.6, -25.3, -23.7], "r²SCAN-D4": [-29.5, -26.4, -24.3, -22.8], "CCSD(T)": [-31.4, -27.9, -25.5, -23.8], "range": [3.6, 2.9, 2.4, 2.0]}, "ωB97M-V_log10_chance_per_collision": [-23.6, -19.8, -17.2, -15.4], "ωB97M-V_limited_at_300_°C_by": "a saddle", "ωB97M-V_tunnelling_factor_at_the_highest_saddle": [3.0, 1.9, 1.5, 1.3]}, "doubts": ["Some of these results are doubtful; see the notes after them."], "notes_on_the_results": {"doubts": ["In ωB97X-D3(BJ) RuO(SiHCl2)F3 has a singlet form at least 148 kJ/mol lower, in which a new Si–F bond has formed and a ligand has left the Ru, so it may not last."]}, "run_times": ["search over shapes, conformers and spins, with the learned potential OrbMol-v2, 4 runs (2 to 9 atoms): 12 to 37 s each on 4 vCPUs (AMD EPYC, Intel Xeon).", "ωB97X-D3(BJ) relaxations and vibrations, and single points in four functionals, in PySCF (6 atoms): 3,253 s on 16 vCPUs (AMD EPYC).", "ωB97X-D3(BJ) relaxations and vibrations, and single points in four functionals, in PySCF, 2 runs (2 to 5 atoms): 10 to 66 s each on 4 vCPUs (AMD EPYC).", "ωB97X-D3(BJ) relaxations and vibrations, and single points in four functionals, in PySCF (9 atoms): 2,569 s on 8 vCPUs (Intel Xeon).", "search for a reaction's path, with the learned potential OrbMol-v2, 2 runs (11 atoms): 240 to 316 s each on 16 vCPUs (AMD EPYC, Intel Xeon).", "ωB97X-D3(BJ) saddle search and vibrations, and single points in four functionals, in PySCF (11 atoms): 1,679 s on 16 vCPUs (AMD EPYC).", "CCSD(T) in a triple-zeta basis, and MP2 in that and a quadruple-zeta one, in PySCF (11 atoms): 2,984 s on 32 vCPUs (Intel Xeon).", "CCSD(T) in a triple-zeta basis, and MP2 in that and a quadruple-zeta one, in PySCF (6 atoms): 455 s on 8 vCPUs (Intel Xeon).", "CCSD(T) in a triple-zeta basis, and MP2 in that and a quadruple-zeta one, in PySCF, 2 runs (2 to 5 atoms): 4 to 63 s each on 4 vCPUs (AMD EPYC).", "CCSD(T) in a triple-zeta basis, and MP2 in that and a quadruple-zeta one, in PySCF (9 atoms): 2,875 s on 16 vCPUs (AMD EPYC)."]}